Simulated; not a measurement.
{"series": "Ordered monolayers: R = benzyl; R–COOH → RCOO* + ½ H₂", "what_changes": "the face", "about": "These values are gathered from the members' own records, and the series may have further members that aren't given here. A pair of members is compared in the methods that have both. The methods disagree on it if two put it in opposite orders, each by more than any stated margin, and it's otherwise too close to tell if one is within that margin. Signs are counted likewise. A percentage is null where the mean size is within the margin. Agreement between methods doesn't show that they're right.", "quantities": [{"quantity": "the energy of the equation, per molecule, in eV"}, {"quantity": "the change of work function, in eV", "methods_and_checks": ["Plane-wave PAW DFT in VASP 6.6.1, at 0 K with no vibrations. rev-vdW-DF2 relaxed the structures, and r²SCAN+rVV10, optB88-vdW and BEEF-vdW are single points on those. Each member's value is that of its density nearest to close packing, of up to three, leaving out any so crowded that a sparser layer is over 0.1 eV lower per molecule and lower even per area, and if possible any with an unbound molecule. Its note gives that density, which also moves its values. These calculations missed our marks against measured monolayers, as their changes of work function are off by 69 to 87%, mostly too negative, and their energies are unchecked. A second, harder search of 55 random layers found a packing over 0.1 eV lower for 3 of them, by up to 0.3 eV (16%). It moved their changes of work function, which depend strongly on the packing, by about 0.14 eV (12%) on average, and by up to 1.6 eV."], "members": [{"member": "bare Ag(111)", "note": "At 4.63 molecules per nm².", "rev-vdW-DF2": -0.2, "r²SCAN+rVV10": -0.12, "optB88-vdW": -0.16, "BEEF-vdW": 0.04}, {"member": "bare Al(111)", "note": "At 4.15 molecules per nm². This slab is thin: in single points with six more planes, three layers bound 0.05 to 0.14 eV (3 to 4%) more weakly, and their changes of work function were up to 0.1 eV (8%) more negative.", "rev-vdW-DF2": -1.24, "r²SCAN+rVV10": -1.37, "optB88-vdW": -1.2, "BEEF-vdW": -1.17}, {"member": "bare Au(111)", "note": "At 3.92 molecules per nm².", "rev-vdW-DF2": -0.64, "r²SCAN+rVV10": -0.51, "optB88-vdW": -0.6, "BEEF-vdW": -0.4}, {"member": "bare Co(0001)", "note": "At 4.76 molecules per nm².", "rev-vdW-DF2": -1.36, "r²SCAN+rVV10": -1.4, "optB88-vdW": -1.29, "BEEF-vdW": -1.17}, {"member": "bare Cu(100)", "note": "At 4.51 molecules per nm².", "rev-vdW-DF2": -0.65, "r²SCAN+rVV10": -0.68, "optB88-vdW": -0.61, "BEEF-vdW": -0.47}, {"member": "bare Cu(111)", "note": "At 4.55 molecules per nm².", "rev-vdW-DF2": -0.82, "r²SCAN+rVV10": -0.87, "optB88-vdW": -0.76, "BEEF-vdW": -0.64}, {"member": "bare Ir(111)", "note": "At 3.93 molecules per nm². ", "rev-vdW-DF2": -1.82, "r²SCAN+rVV10": -1.81, "optB88-vdW": -1.77, "BEEF-vdW": -1.66}, {"member": "bare Mo(110)", "note": "At 4.77 molecules per nm². A carboxylate has bent over, and binds through its carbon too, with two single C–O bonds. Its dipole is unlike the upright form's.", "rev-vdW-DF2": -0.71, "r²SCAN+rVV10": -0.73, "optB88-vdW": -0.65, "BEEF-vdW": -0.53}, {"member": "bare Ni(111)", "note": "At 4.81 molecules per nm².", "rev-vdW-DF2": -1.3, "r²SCAN+rVV10": -1.19, "optB88-vdW": -1.25, "BEEF-vdW": -1.1}, {"member": "bare NiAl(110)", "note": "At 4.33 molecules per nm².", "rev-vdW-DF2": -1.62, "r²SCAN+rVV10": -1.78, "optB88-vdW": -1.6, "BEEF-vdW": -1.54}, {"member": "bare Pt(111)", "note": "At 3.75 molecules per nm².", "rev-vdW-DF2": -1.68, "r²SCAN+rVV10": -1.68, "optB88-vdW": -1.63, "BEEF-vdW": -1.51}, {"member": "bare Rh(111)", "note": "At 3.22 molecules per nm². A ring has leant over, and binds the metal through its own carbons, so its values are unlike an upright layer's, which in BEEF-vdW is often the lower.", "rev-vdW-DF2": -0.44, "r²SCAN+rVV10": -0.33, "BEEF-vdW": -0.23}, {"member": "bare Ru(0001)", "note": "At 3.17 molecules per nm². A ring has leant over, and binds the metal through its own carbons, so its values are unlike an upright layer's, which in BEEF-vdW is often the lower.", "rev-vdW-DF2": -1.45, "r²SCAN+rVV10": -1.44, "optB88-vdW": -1.4, "BEEF-vdW": -1.26}, {"member": "bare RuAl(110)", "note": "At 3.99 molecules per nm².", "rev-vdW-DF2": -1.17, "r²SCAN+rVV10": -1.21, "optB88-vdW": -1.14, "BEEF-vdW": -1.05}, {"member": "bare Ta(110)", "note": "At 4.35 molecules per nm². A carboxylate has bent over, and binds through its carbon too, with two single C–O bonds. Its dipole is unlike the upright form's.", "rev-vdW-DF2": -1.4, "r²SCAN+rVV10": -1.57, "optB88-vdW": -1.32, "BEEF-vdW": -1.3}, {"member": "bare TiN(100)", "note": "At 4.48 molecules per nm².", "rev-vdW-DF2": 0.27, "r²SCAN+rVV10": 0.4, "optB88-vdW": 0.32}, {"member": "bare W(110)", "note": "At 4.72 molecules per nm². A carboxylate has bent over, and binds through its carbon too, with two single C–O bonds. Its dipole is unlike the upright form's.", "rev-vdW-DF2": -1.46, "r²SCAN+rVV10": -1.59, "optB88-vdW": -1.41, "BEEF-vdW": -1.35}]}]}